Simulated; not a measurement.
{"title": "Ordered monolayers of R–NH₂ (R = octyl) on bare monoclinic HfO₂(001)", "method": "Plane-wave PAW DFT in VASP 6.6.1, at 0 K with no vibrations. rev-vdW-DF2 relaxed the structures, and r²SCAN+rVV10, optB88-vdW and BEEF-vdW are single points on those. The three vdW-DFs use VASP's recommended PAW datasets at 500 eV, and r²SCAN+rVV10 harder ones at 600 eV. The single points have real-space projectors, a dipole correction and on a metal a finer mesh of k-points than the relaxations. Smearing is Gaussian, of 0.15 eV on a metal and otherwise 0.03, and energies are extrapolated to none. At each density, rigid molecules with extended chains were packed from random starts, the learned potential PET-MAD-S with D3 relaxed and varied the best of those, and DFT relaxed the lowest few. The free molecule is the lowest of up to four conformers, with its chain extended. A second search on the potential began from the lowest arrangements of the heads and their protons that it had found with ethyl tails.", "known_errors": "This kind of calculation missed our marks against measured monolayers, each of which was compared at its measured density, or else at the one with the lowest energy per molecule. For 33 layers the change of work function was off by 0.5 to 0.6 eV (69 to 87%, by the functional), mostly too negative, which is about as poor as guessing one value. Only 8 of those were measured from a clean face, and there rev-vdW-DF2 was off by 0.4 eV (56%). The tilts of 22 were off by 23° (109%), mostly too large. The thicknesses of 13 were off by 18%, and the densities of 18 by 19%, both mostly too small. The energies are unchecked. A second, harder search of 55 random layers found a packing over 0.1 eV lower for 3 of them, by up to 0.3 eV (16%). It moved their changes of work function, which depend strongly on the packing, by about 0.14 eV (12%) on average, and by up to 1.6 eV. Finer k-points moved 16 layers' energies by at most 0.02 eV (0.3% on average). The layer is a perfect crystal with at most three molecules in its cell, on a flat face. So small a cell can space the heads unevenly, which overstates a layer's crowding. A real layer has disordered chains, domains and pinholes, and may rebuild the face, as thiolates do on Cu, Ag and Au by binding adatoms. The search started from the stated form of the head, with acidic protons free to move, so another form may be lower. No barrier to forming the layer, or to its falling apart, was calculated. The energies leave out the entropy that a gas loses on binding, and any solvent, so they don't by themselves say which density forms. ", "face": {"name": "bare monoclinic HfO₂(001)", "made": "The slab was cut from the bulk crystal, with 4 trilayers, of which the lowest is held. Its back is bare and relaxed. It keeps the lattice constants of r²SCAN+rVV10, and was relaxed again in each layer's own cell.", "reference": "In some cells the clean face takes another form, which in rev-vdW-DF2 lowers its energy by 0.26 eV per nm², and changes its work function by +0.32 eV. The energies and changes of work function all count from that form, whose gain per area and vacuum level are from runs in one such cell."}, "molecule": {"formula": "C₈H₁₉N", "smiles": "NCCCCCCCC", "R": "octyl"}, "equation": "R–NH₂ → RNH₂*", "notation": "* marks what is on the face, and a negative energy is downhill from the clean face and the gas. A tilt is from the face's normal, and the thickness runs from the clean face's highest atom to each molecule's highest, both other than H, and is averaged over the cell's molecules. The change of work function is that of the vacuum level over the face, against that under the slab. It leaves out band bending.", "layers": [{"molecules_per_nm²": 3.79, "area_per_molecule_Å²": 26.4, "molecules_in_the_cell": 1, "k_points": "3×3", "energy_of_the_equation_per_molecule_eV": {"rev-vdW-DF2": -2.08, "r²SCAN+rVV10": -2.22, "optB88-vdW": -2.45, "BEEF-vdW": -1.63}, "energy_per_area_in_rev-vdW-DF2_eV_per_nm²": -7.9, "change_of_work_function_eV": {"rev-vdW-DF2": -2.82, "r²SCAN+rVV10": -2.87, "optB88-vdW": -2.83, "BEEF-vdW": -2.83}, "tilt_of_each_tail_degrees": [50], "thickness_Å": 7.7, "gauche_bonds_within_the_cell's_tails": 0, "each_molecule's_bonds_to_the_face_Å": ["N–Hf 2.34"], "packings_relaxed_with_the_potential": 232, "DFT's_other_packings_above_it_eV_per_molecule": [0.05, 0.12]}, {"molecules_per_nm²": 2.53, "area_per_molecule_Å²": 39.6, "molecules_in_the_cell": 2, "k_points": "2×3", "energy_of_the_equation_per_molecule_eV": {"rev-vdW-DF2": -2.24, "r²SCAN+rVV10": -2.36, "optB88-vdW": -2.57, "BEEF-vdW": -1.85}, "energy_per_area_in_rev-vdW-DF2_eV_per_nm²": -5.7, "change_of_work_function_eV": {"rev-vdW-DF2": -2.12, "r²SCAN+rVV10": -2.16, "optB88-vdW": -2.13, "BEEF-vdW": -2.12}, "tilt_of_each_tail_degrees": [70, 57], "thickness_Å": 5.8, "gauche_bonds_within_the_cell's_tails": 0, "each_molecule's_bonds_to_the_face_Å": ["N–Hf 2.33", "N–Hf 2.30"], "packings_relaxed_with_the_potential": 240, "DFT's_other_packings_above_it_eV_per_molecule": [0.03, 0.41], "notes_on_the_results": {"doubts": ["One of the face's O has moved by 1.7 Å under the layer, and the values include that change of the face."]}}], "between_the_densities": {"molecules_per_nm²_with_the_lowest_energy_per_molecule": {"rev-vdW-DF2": 2.53, "r²SCAN+rVV10": 2.53, "optB88-vdW": 2.53, "BEEF-vdW": 2.53}, "one_density_is_within_0.05_eV_of_the_lowest_in_every_method": true, "energy_of_each_added_molecule_eV": {"from 2.53 to 3.79 per nm²": {"rev-vdW-DF2": -1.8, "r²SCAN+rVV10": -1.9, "optB88-vdW": -2.2, "BEEF-vdW": -1.2}}, "note": "An added molecule's energy is a small difference between two layers, which magnifies their errors several times."}, "structure_of_one_layer": {"molecules_per_nm²": 3.79, "cell_Å": [[5.089, 0.0, 0.0], [0.0, 5.184, 0.0], [0.0, 0.0, 42.0]], "atoms_Å": ["O 4.04 3.69 1.00 held", "O 1.29 1.03 1.26 held", "Hf 2.81 4.95 1.89 held", "Hf 0.11 2.40 2.10 held", "O 1.55 3.67 2.67 held", "O 3.63 1.30 3.00 held", "O 3.93 3.97 3.58", "O 0.86 1.62 4.01", "Hf 2.47 2.82 4.47", "Hf 4.74 0.23 4.83", "O 1.26 4.22 5.26", "O 3.17 1.31 5.75", "O 3.60 3.85 6.19", "O 0.42 0.97 6.69", "Hf 2.06 4.96 7.10", "Hf 4.30 2.37 7.49", "O 0.86 3.54 7.86", "O 2.79 1.25 8.39", "O 3.21 3.92 8.88", "O 0.06 1.59 9.34", "Hf 1.60 2.80 9.74", "Hf 3.93 0.23 10.12", "O 0.56 4.27 10.58", "O 2.76 1.70 10.99", "N 3.29 4.34 12.11", "C 4.24 4.39 13.25", "C 4.74 5.79 13.58", "C 5.70 5.74 14.78", "C 6.23 7.10 15.22", "C 7.18 6.99 16.42", "C 7.64 8.35 16.96", "C 8.62 8.23 18.13", "C 9.07 9.58 18.68", "H 3.12 3.33 11.89", "H 2.39 4.77 12.35", "H 5.09 3.75 12.97", "H 3.76 3.95 14.15", "H 5.27 6.21 12.71", "H 3.89 6.46 13.80", "H 6.55 5.07 14.54", "H 5.19 5.26 15.63", "H 6.75 7.59 14.37", "H 5.38 7.76 15.48", "H 6.69 6.43 17.23", "H 8.07 6.39 16.13", "H 6.76 8.93 17.28", "H 8.12 8.93 16.15", "H 9.51 7.65 17.81", "H 8.16 7.63 18.94", "H 8.20 10.16 19.06", "H 9.55 10.19 17.90", "H 9.78 9.48 19.51"]}, "run_times": ["rev-vdW-DF2 relaxation of a molecule in VASP, with the learned potential PET-MAD-S choosing the steps, 2 runs (28 atoms): 209 to 240 s each on 32 vCPUs (AMD EPYC, Intel Xeon).", "single points of a molecule in VASP, in rev-vdW-DF2, optB88-vdW, BEEF-vdW (28 atoms): 288 s on 32 vCPUs (AMD EPYC).", "single points of a molecule in VASP, in r²SCAN+rVV10 (28 atoms): 267 s on 32 vCPUs (AMD EPYC).", "search over packings with the learned potential PET-MAD-S and D3, 6 runs (34 to 52 atoms): 159 to 301 s each on 16 vCPUs (AMD EPYC, Intel Xeon).", "rev-vdW-DF2 relaxation in VASP, with the learned potential PET-MAD-S choosing the steps, 8 runs (52 to 128 atoms): 139 to 1,519 s each on 32 vCPUs (AMD EPYC, Intel Xeon).", "rev-vdW-DF2 relaxation in VASP, with the learned potential PET-MAD-S choosing the steps, 2 runs (24 atoms): 194 to 286 s each on 16 vCPUs (AMD EPYC, Intel Xeon).", "single points in VASP, in rev-vdW-DF2, optB88-vdW, BEEF-vdW, 3 runs (52 to 128 atoms): 255 to 1,061 s each on 32 vCPUs (AMD EPYC).", "single points in VASP, in r²SCAN+rVV10, 4 runs (24 to 128 atoms): 206 to 2,979 s each on 32 vCPUs (AMD EPYC).", "single points in VASP, in rev-vdW-DF2, with spin, 2 runs (52 to 128 atoms): 209 to 1,190 s each on 32 vCPUs (AMD EPYC, Intel Xeon).", "single points in VASP, in rev-vdW-DF2, optB88-vdW, BEEF-vdW (24 atoms): 453 s on 16 vCPUs (AMD EPYC).", "search over packings with the learned potential PET-MAD-S and D3, 7 runs (92 to 128 atoms): 427 to 785 s each on 32 vCPUs (AMD EPYC, Intel Xeon)."]}